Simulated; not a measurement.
{"formula": "RbCr3Se3", "space_group": "P6_3/m", "property": "orbital make-up of the electronic states", "method": {"name": "r²SCAN, with Löwdin's projections of the states", "program": "our DFT code", "known_error": "In our tests on 61 crystals, our DFT code and VASP agreed within 0.05 eV on a centre and 1 point on a share nine times in ten, but another choice of orbitals often changes a share by 10 to 60% of itself, and typically moves a centre by 0.1 eV, or by 0.3 for an early metal's d and 0.7 for a metal's p."}, "notes": ["Our DFT code projects the states on free atoms' orbitals, made orthogonal by Löwdin's method, and our own script averages over energy, so counts and shares are approximate.", "A shell's centre is the mean energy of the middle 80% of its filled states, over all its element's atoms, and its marks are the means around their 10% and 90% points. Its count includes its share of the bonds, so a formally empty shell has one too.", "Energies are from the valence-band top, and states are counted down to −17 eV. A shell may have gaps between its marks, so its centre is a mean and needn't be a level. Weight in a distant band can pull a mark far out, and the centre too.", "The shares of the highest filled and the lowest empty state are means over any states that are degenerate with them. Those within 0.3 eV can differ, since a flatter band nearby can outweigh that state.", "The rest of the states lies in shells that aren't named, such as most elements' outer s, or in no orbital, as between the atoms. Most metals' empty p shells aren't projected on, so their neighbours' counts and shares take in part of that weight.", "These states are calculated without spin–orbit coupling, which would split Rb 4p and Se 4p.", "The remaining notes are on the crystal's structure and ground state.", "r²SCAN can choose the wrong magnetic order, or give one to a crystal that really has none."], "caution": "The crystal's structure or ground state is in some doubt; see the notes after the results.", "values": {"filled_shells": {"Rb 4p": {"electrons_per_atom": 6.0, "centre_eV": -11.46, "lower_mark_eV": -11.5, "upper_mark_eV": -11.4}, "Cr 3d": {"electrons_per_atom": 4.9, "centre_eV": -1.63, "lower_mark_eV": -4.0, "upper_mark_eV": -0.3}, "Se 4p": {"electrons_per_atom": 4.8, "centre_eV": -3.15, "lower_mark_eV": -4.7, "upper_mark_eV": -1.0}}, "shares_within_0.3_eV_of_the_valence_band_top_percent": {"Cr 3d": 76, "Se 4p": 17, "the rest": 7}, "shares_within_0.3_eV_of_the_conduction_band_bottom_percent": {"Cr 3d": 64, "Se 4p": 26, "the rest": 10}, "shares_of_the_highest_filled_state_percent": {"Cr 3d": 74, "Se 4p": 20, "the rest": 6}, "shares_of_the_lowest_empty_state_percent": {"Cr 3d": 65, "Se 4p": 22, "the rest": 13}}, "structure": {"cell": {"a": 9.325, "c": 4.532}, "sites": [["Rb", "2c", "1/3", "2/3", 0.25], ["Cr", "6h", 0.033, 0.2005, 0.25], ["Se", "6h", 0.338, 0.2817, 0.25]], "relaxed_in": "r²SCAN", "starting_structure": "a guess, made by putting other elements into another crystal's structure, and relaxing or resizing it with learned potentials"}, "ground_state": {"method": "r²SCAN", "program": "our DFT code", "energy_above_hull_meV_per_atom": 0, "magnetic_order": "antiferromagnetic"}, "notes_on_the_results": {"notes": ["The highest energy at which Rb 4p holds most of the states is −11.38 eV, and the next band begins 6.00 eV above that.", "The remaining notes are on the crystal's structure and ground state.", "Without a U, the gap in r²SCAN of a compound with moments on an open d shell can be several times too narrow."]}, "run_times": {"this_property": ["Our DFT code, r²SCAN single point with density of states (14 atoms, 112 k-points, 588-point k-mesh for the density of states, spin-polarised): 56 s on 16 vCPUs (AMD EPYC)."]}}